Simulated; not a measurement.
{"material": "F-43m ZnTe(110) on R-3m KLuS₂(10-14)", "family": "junctions of semiconductors and insulators", "design": {"substrate": "KLuS2", "film": "ZnTe", "fit": 1}, "method": "One abrupt interface between two stoichiometric slabs in vacuum, at 0 K, with the film strained to the substrate. Indices are on the axes of each space group's standard setting. Each crystal was relaxed beforehand in r²SCAN+rVV10 in VASP. The learned potential PET-MAD ranked its faces and endings, and with D3 chose the arrangement, and but for magnetic metals and some other magnets set the film's thinning and inner displacements and each slab's far face, which DFT holds as they are. r²SCAN+rVV10 in our DFT code (PAW, 480 eV, dipole correction) relaxed up to 6 Å on each side of the interface, and the same atoms of each slab alone, for up to three pairs of endings. The values are those of the pair with the highest work of separation less the cost of its two cuts, which is the potential's less what the bare slabs gain in DFT. Band edges are those of the unstrained bulk crystals in HSE06, plus any spin–orbit shift from r²SCAN in VASP, lined up by the atoms' potentials in each slab's middle, and followed to the interface along any field there.", "check_against_measurements": {"summary": "The valence offsets were compared with published measurements on 103 pairs, whatever face was measured, and the conduction offsets on 40, many of them derived from measured gaps. They were 0.91 and 0.93 eV off (root mean square). Half of the valence offsets were within 0.38 eV, but 19 missed by over 1 eV, and the worst by 3.9 eV. Sorted afterwards, those with a face that is said to be made neutral by a partly filled plane, or with a warning of a field, did no better than predicting no change, and those with a gap of over 6 eV were about 1.2 eV off. The work and the dipole are unchecked. About a fifth of the library was added after this comparison: most of its magnets, ordered alloys and semimetals, every crystal of over 24 atoms, and those with Pr, Nd or a noble gas.", "properties": {"valence offset": {"bar": "missed, with a mean error in a change of 0.92 eV, against a bar of 0.35 and 1.76 for predicting no change", "least_change_taken_as_resolved": "0.95 eV"}, "conduction offset": {"bar": "missed, with a mean error in a change of 0.70 eV, against a bar of 0.35 and 1.42 for predicting no change", "least_change_taken_as_resolved": "0.95 eV"}}}, "known_limit": "Where our DFT code holds a lanthanide's 4f shell in the core, it uses pslibrary's PAW files with an added f projector. That projector was set by agreement with VASP, so a repeat in VASP isn't wholly independent. Our DFT code often warns that a k-mesh, which is shifted off Γ, lacks the crystal's symmetry. For 107 bulk crystals with that warning, the HSE06 gaps were within 0.1 eV of VASP's. Its effect on the slabs is untested.", "warnings": ["The 4f electrons of Lu are held in the core, as for a trivalent atom, by pslibrary's PAW files with an added f projector that was set by agreement with VASP.", "Nothing tests how far the two crystals would react in time, or whether this interface could be grown. Other faces, endings or oxygen contents can give very different values."], "substrate": {"formula": "KLuS2", "space_group": "R-3m", "lattice_lengths_A": [3.928, 3.928, 21.756], "face": "(10-14)", "cells_in_the_ending": 1, "outer_planes_before_relaxing": "KLuS, S at 0.4 Å, KLuS at 3.0 Å", "on_the_relaxed_bare_face": "each element's outermost atom lies at a depth of 0.0 Å for K, 0.0 Å for S and 0.5 Å for Lu", "hse06_gap_eV": 3.28, "r2scan_rvv10_gap_without_spin_orbit_coupling_eV": 2.74, "spin_orbit_coupling_included": true, "bare_ionisation_energy_eV": 5.31, "bare_electron_affinity_eV": 2.03}, "film": {"formula": "ZnTe", "space_group": "F-43m", "lattice_lengths_A": [6.085, 6.085, 6.085], "face": "(110)", "cells_in_the_ending": 1, "outer_planes_before_relaxing": "ZnTe, ZnTe at 2.2 Å", "on_the_relaxed_bare_face": "each element's outermost atom lies at a depth of 0.0 Å for Te and 0.7 Å for Zn", "note": "The lattice lengths are the unstrained crystal's, and the bare levels the strained film's.", "hse06_gap_eV": 2.03, "r2scan_rvv10_gap_without_spin_orbit_coupling_eV": 1.83, "spin_orbit_coupling_included": true, "bare_ionisation_energy_eV": 5.35, "bare_electron_affinity_eV": 3.32}, "fit": "4 cells of ZnTe(110) on 3 of KLuS₂(10-14), with [1-10] along [20-2-1], in 100.8 Å² and 156 atoms; the film is strained by −0.6% and −3.2% in the plane and +1.8% along its normal", "values": {"valence_offset_eV": 1.11, "conduction_offset_eV": -0.14, "work_of_separation_J_per_m2": 0.39, "shortest_distance_across_A": 2.39, "interface_dipole_eV": 1.15, "alignment": "between types I and II, as the two conduction edges are nearly level"}, "standard_errors": {}, "definitions": {"valence_offset_eV": "The film's valence edge less the substrate's.", "conduction_offset_eV": "The film's conduction edge less the substrate's.", "work_of_separation_J_per_m2": "The energy to part the interface into two relaxed slabs, with the film still strained.", "shortest_distance_across_A": "The shortest distance between an atom of the substrate and one of the film.", "interface_dipole_eV": "How far joining raises the film's levels against the substrate's, from where a common vacuum level puts them."}, "search": ["the learned potential PET-MAD, with D3's dispersion, relaxed 32 placings, and has a work of separation of 0.42 J/m² for this one", "KLuS₂ ends, before relaxing and in one cell of its face, in KLuS, S at 0.4 Å, KLuS at 3.0 Å", "ZnTe ends, before relaxing and in one cell of its face, in ZnTe, ZnTe at 2.2 Å"], "other_endings": [], "bonding": "shortest distance across 2.39 Å (Zn–S, the film's atom first); contacts within 1.17 times their covalent radii and 0.7 Å of both atoms' shortest: Zn–S 2.0 per nm² at 2.39–2.40 Å, Te–Lu 2.0 per nm² at 3.14–3.16 Å, Te–K 3.0 per nm² at 3.24–3.76 Å", "structure": {"cell_A": [[0.0, 8.554, 0.0], [-11.785, 0.0, 0.0], [0.0, 0.0, 51.84]], "symbols": "S K Lu S S K Lu S S K Lu S S K Lu S S K Lu S S K Lu S S K Lu S S K Lu S S K Lu S S K Lu S S K Lu S S K Lu S S K Lu S S K Lu S S K Lu S S K Lu S S K Lu S S K Lu S S K Lu S S K Lu S S K Lu S Zn Te Zn Te Zn Te Zn Te Zn Te Zn Te Zn Te Zn Te Zn Te Zn Te Zn Te Zn Te Zn Te Zn Te Zn Te Zn Te Zn Te Zn Te Zn Te Zn Te Zn Te Zn Te Zn Te Zn Te Zn Te Zn Te Zn Te Zn Te Zn Te Zn Te Zn Te Zn Te Zn Te Zn Te Zn Te Zn Te", "substrate_atoms": 84, "positions_from_the_learned_potential_A": [[-5.89, 0.16, 6.79], [-3.92, 6.21, 6.79], [-3.93, 1.85, 7.21], [-5.89, 3.73, 7.17], [-3.93, 1.95, 9.79], [-5.89, 8.04, 9.85], [-5.89, 3.83, 9.86], [-3.93, 5.65, 10.04], [-5.89, 3.78, 12.57], [-3.93, 1.34, 12.76], [-3.93, 5.62, 12.76], [-5.89, 7.45, 12.95], [-3.93, 5.59, 15.45], [-5.89, 3.14, 15.64], [-5.89, 7.42, 15.64], [-3.93, 0.7, 15.83], [-5.89, 7.39, 18.34], [-3.93, 4.95, 18.53], [-3.93, 0.67, 18.53], [-5.89, 2.5, 18.72], [-3.93, 0.63, 21.22], [-5.86, 6.8, 21.52], [-5.9, 2.43, 21.43], [-3.95, 4.31, 21.49], [-5.83, 2.43, 24.09], [-7.92, 0.02, 24.31], [-7.84, 4.19, 24.36], [-5.77, 6.03, 24.66], [-1.96, 0.16, 6.79], [-11.78, 6.21, 6.79], [-11.78, 1.85, 7.21], [-1.96, 3.73, 7.17], [-11.78, 1.95, 9.79], [-1.96, 8.04, 9.85], [-1.96, 3.83, 9.86], [-11.78, 5.65, 10.04], [-1.96, 3.78, 12.57], [-0.0, 1.34, 12.76], [-0.0, 5.62, 12.76], [-1.96, 7.45, 12.95], [-0.0, 5.59, 15.45], [-1.96, 3.14, 15.64], [-1.96, 7.42, 15.64], [-0.0, 0.7, 15.83], [-1.96, 7.39, 18.34], [-0.0, 4.95, 18.53], [-0.0, 0.67, 18.53], [-1.96, 2.5, 18.72], [-11.77, 0.63, 21.21], [-1.98, 6.77, 21.36], [-1.96, 2.43, 21.39], [-11.77, 4.31, 21.57], [-2.01, 2.4, 24.02], [-3.81, 0.01, 25.0], [-3.85, 4.29, 24.05], [-2.0, 6.06, 24.28], [-9.82, 0.16, 6.79], [-7.85, 6.21, 6.79], [-7.86, 1.85, 7.21], [-9.82, 3.73, 7.17], [-7.85, 1.95, 9.79], [-9.82, 8.04, 9.85], [-9.82, 3.83, 9.86], [-7.86, 5.65, 10.04], [-9.82, 3.78, 12.57], [-7.86, 1.34, 12.76], [-7.86, 5.62, 12.76], [-9.82, 7.45, 12.95], [-7.86, 5.59, 15.45], [-9.82, 3.14, 15.64], [-9.82, 7.42, 15.64], [-7.86, 0.7, 15.83], [-9.82, 7.39, 18.34], [-7.86, 4.95, 18.53], [-7.86, 0.67, 18.53], [-9.82, 2.5, 18.72], [-7.87, 0.62, 21.23], [-9.84, 6.75, 21.48], [-9.82, 2.49, 21.44], [-7.86, 4.35, 21.68], [-9.85, 2.46, 24.12], [-11.78, 0.0, 24.22], [-0.11, 4.27, 24.24], [-9.89, 5.99, 24.97], [-5.79, 6.12, 44.3], [-1.11, 8.26, 45.05], [-2.35, 8.25, 42.73], [-3.86, 6.12, 42.6], [-11.22, 6.11, 40.42], [-0.95, 8.25, 40.48], [-2.38, 8.24, 38.27], [-3.87, 6.11, 38.27], [-5.32, 6.1, 36.08], [-0.93, 8.24, 36.08], [-2.38, 8.24, 33.89], [-3.87, 6.11, 33.89], [-5.23, 6.1, 31.62], [-0.98, 8.22, 31.69], [-2.36, 8.13, 29.46], [-3.99, 6.09, 29.25], [-5.75, 6.07, 27.09], [-0.9, 8.2, 27.3], [-11.68, 6.12, 44.3], [-7.0, 8.26, 45.05], [-8.24, 8.25, 42.73], [-9.76, 6.12, 42.6], [-5.33, 6.11, 40.42], [-6.84, 8.25, 40.48], [-8.27, 8.24, 38.27], [-9.76, 6.11, 38.27], [-11.21, 6.1, 36.08], [-6.82, 8.24, 36.08], [-8.27, 8.24, 33.89], [-9.76, 6.11, 33.89], [-11.23, 6.11, 31.71], [-6.73, 8.24, 31.77], [-8.25, 8.21, 29.68], [-9.8, 6.15, 29.51], [-10.98, 6.13, 27.12], [-7.03, 8.3, 27.4], [-5.79, 1.84, 44.3], [-1.11, 3.98, 45.05], [-2.35, 3.98, 42.73], [-3.86, 1.84, 42.6], [-11.22, 1.83, 40.42], [-0.95, 3.97, 40.48], [-2.38, 3.97, 38.27], [-3.87, 1.83, 38.27], [-5.32, 1.83, 36.08], [-0.93, 3.97, 36.08], [-2.38, 3.97, 33.89], [-3.87, 1.83, 33.89], [-5.27, 1.84, 31.7], [-0.97, 4.0, 31.67], [-2.35, 4.09, 29.42], [-3.75, 1.85, 29.52], [-5.75, 1.85, 27.96], [-0.8, 4.01, 27.25], [-11.68, 1.84, 44.3], [-7.0, 3.98, 45.05], [-8.24, 3.98, 42.73], [-9.76, 1.84, 42.6], [-5.33, 1.83, 40.42], [-6.84, 3.97, 40.48], [-8.27, 3.97, 38.27], [-9.76, 1.83, 38.27], [-11.21, 1.83, 36.08], [-6.82, 3.97, 36.08], [-8.27, 3.97, 33.89], [-9.76, 1.83, 33.89], [-11.31, 1.83, 31.79], [-6.77, 3.98, 31.73], [-8.35, 4.03, 29.68], [-9.72, 1.82, 29.73], [-11.5, 1.8, 27.91], [-7.15, 3.89, 27.37]], "relaxed_positions_A": [[-5.89, 0.16, 6.79], [-3.92, 6.21, 6.79], [-3.93, 1.85, 7.21], [-5.89, 3.73, 7.17], [-3.93, 1.95, 9.79], [-5.89, 8.04, 9.85], [-5.89, 3.83, 9.86], [-3.93, 5.65, 10.04], [-5.89, 3.78, 12.57], [-3.93, 1.34, 12.76], [-3.93, 5.62, 12.76], [-5.89, 7.45, 12.95], [-3.93, 5.59, 15.45], [-5.89, 3.14, 15.64], [-5.89, 7.42, 15.64], [-3.93, 0.7, 15.83], [-5.89, 7.39, 18.34], [-3.93, 4.95, 18.53], [-3.93, 0.67, 18.53], [-5.89, 2.5, 18.72], [-3.93, 0.64, 21.22], [-5.85, 6.8, 21.51], [-5.89, 2.43, 21.42], [-3.95, 4.3, 21.49], [-5.84, 2.45, 24.09], [-7.92, 0.02, 24.3], [-7.85, 4.19, 24.34], [-5.78, 6.03, 24.66], [-1.96, 0.16, 6.79], [-11.78, 6.21, 6.79], [-11.78, 1.85, 7.21], [-1.96, 3.73, 7.17], [-11.78, 1.95, 9.79], [-1.96, 8.04, 9.85], [-1.96, 3.83, 9.86], [-11.78, 5.65, 10.04], [-1.96, 3.78, 12.57], [0.0, 1.34, 12.76], [0.0, 5.62, 12.76], [-1.96, 7.45, 12.95], [0.0, 5.59, 15.45], [-1.96, 3.14, 15.64], [-1.96, 7.42, 15.64], [0.0, 0.7, 15.83], [-1.96, 7.39, 18.34], [0.0, 4.95, 18.53], [0.0, 0.67, 18.53], [-1.96, 2.5, 18.72], [-11.77, 0.64, 21.21], [-1.99, 6.77, 21.37], [-1.96, 2.43, 21.38], [-11.77, 4.3, 21.58], [-2.01, 2.41, 24.02], [-3.82, 0.02, 24.96], [-3.86, 4.28, 24.04], [-1.99, 6.05, 24.31], [-9.82, 0.16, 6.79], [-7.85, 6.21, 6.79], [-7.86, 1.85, 7.21], [-9.82, 3.73, 7.17], [-7.85, 1.95, 9.79], [-9.82, 8.04, 9.85], [-9.82, 3.83, 9.86], [-7.86, 5.65, 10.04], [-9.82, 3.78, 12.57], [-7.86, 1.34, 12.76], [-7.86, 5.62, 12.76], [-9.82, 7.45, 12.95], [-7.86, 5.59, 15.45], [-9.82, 3.14, 15.64], [-9.82, 7.42, 15.64], [-7.86, 0.7, 15.83], [-9.82, 7.39, 18.34], [-7.86, 4.95, 18.53], [-7.86, 0.67, 18.53], [-9.82, 2.5, 18.72], [-7.87, 0.64, 21.23], [-9.84, 6.76, 21.47], [-9.82, 2.48, 21.43], [-7.85, 4.34, 21.7], [-9.85, 2.47, 24.12], [-11.79, 0.0, 24.22], [-0.11, 4.26, 24.21], [-9.89, 5.98, 24.98], [-5.79, 6.12, 44.33], [-1.1, 8.26, 45.08], [-2.34, 8.26, 42.76], [-3.86, 6.12, 42.63], [-11.22, 6.11, 40.45], [-0.94, 8.25, 40.5], [-2.37, 8.25, 38.3], [-3.87, 6.11, 38.3], [-5.32, 6.11, 36.11], [-0.92, 8.25, 36.11], [-2.37, 8.25, 33.92], [-3.87, 6.11, 33.92], [-5.23, 6.09, 31.63], [-0.98, 8.22, 31.72], [-2.35, 8.12, 29.47], [-4.0, 6.09, 29.26], [-5.77, 6.07, 27.06], [-0.91, 8.18, 27.31], [-11.68, 6.12, 44.33], [-7.0, 8.26, 45.08], [-8.23, 8.26, 42.76], [-9.75, 6.12, 42.63], [-5.33, 6.11, 40.45], [-6.83, 8.25, 40.5], [-8.26, 8.25, 38.3], [-9.76, 6.11, 38.3], [-11.21, 6.11, 36.11], [-6.81, 8.25, 36.11], [-8.26, 8.25, 33.92], [-9.76, 6.11, 33.92], [-11.23, 6.11, 31.73], [-6.73, 8.23, 31.79], [-8.24, 8.2, 29.7], [-9.81, 6.14, 29.52], [-10.98, 6.11, 27.1], [-7.04, 8.31, 27.41], [-5.79, 1.84, 44.33], [-1.1, 3.98, 45.08], [-2.34, 3.98, 42.76], [-3.86, 1.84, 42.63], [-11.22, 1.83, 40.45], [-0.94, 3.97, 40.5], [-2.37, 3.97, 38.3], [-3.87, 1.83, 38.3], [-5.32, 1.83, 36.11], [-0.92, 3.97, 36.11], [-2.37, 3.97, 33.92], [-3.87, 1.83, 33.92], [-5.26, 1.84, 31.71], [-0.97, 4.0, 31.7], [-2.34, 4.1, 29.43], [-3.74, 1.84, 29.54], [-5.74, 1.85, 27.97], [-0.81, 3.99, 27.28], [-11.68, 1.84, 44.33], [-7.0, 3.98, 45.08], [-8.23, 3.98, 42.76], [-9.75, 1.84, 42.63], [-5.33, 1.83, 40.45], [-6.83, 3.97, 40.5], [-8.26, 3.97, 38.3], [-9.76, 1.83, 38.3], [-11.21, 1.83, 36.11], [-6.81, 3.97, 36.11], [-8.26, 3.97, 33.92], [-9.76, 1.83, 33.92], [-11.3, 1.83, 31.8], [-6.77, 3.98, 31.75], [-8.35, 4.03, 29.68], [-9.71, 1.81, 29.74], [-11.51, 1.78, 27.93], [-7.14, 3.89, 27.38]], "largest_force_eV_per_A": 0.059}, "run_times": ["structure search with the learned potential PET-MAD and D3 (156 atoms): 241 s on 16 vCPUs (AMD EPYC).", "r²SCAN+rVV10 potentials and edges of a bulk crystal in our DFT code (4 atoms): 3 s on 16 vCPUs (AMD EPYC).", "HSE06 band edges of a bulk crystal in our DFT code (4 atoms): 24 s on 16 vCPUs (AMD EPYC).", "r²SCAN+rVV10 potentials and edges of a bulk crystal in our DFT code (2 atoms): 4 s on 16 vCPUs (AMD EPYC).", "HSE06 band edges of a bulk crystal in our DFT code (2 atoms): 26 s on 16 vCPUs (Intel Xeon).", "r²SCAN+rVV10 relaxation of a slab in our DFT code, 2 runs (84 to 156 atoms): 111 to 2,349 s each on 16 vCPUs (AMD EPYC, Intel Xeon).", "r²SCAN+rVV10 single point of a slab in our DFT code, 2 runs (84 to 156 atoms): 277 to 2,829 s each on 16 vCPUs (Intel Xeon).", "r²SCAN+rVV10 relaxation of a slab in our DFT code (72 atoms): 62 s on 16 vCPUs (Intel Xeon).", "r²SCAN+rVV10 single point of a slab in our DFT code (72 atoms): 74 s on 16 vCPUs (Intel Xeon)."]}